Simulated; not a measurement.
{"formula": "Cs2Li2SiS4", "space_group": "P-1", "property": "band gap", "method": {"name": "HSE06, without phonons or spin–orbit coupling, but for the values that name the coupling", "program": "dft", "known_error": "In our tests on crystals other than halides to which it gave 4 to 6 eV, HSE06 missed 14 measured band gaps by 0.4 eV on average, nearly always too narrow, and 28 edges of absorption by as much, either way."}, "notes": ["Coordinates of k are in the reciprocal axes of the conventional cell."], "caution": "The crystal's structure or ground state is in some doubt; see the notes after the results.", "structure": {"cell": {"a": 6.771, "b": 6.811, "c": 10.488, "alpha": 86.65, "beta": 75.28, "gamma": 86.66}, "sites": [["Cs", "2i", 0.0143, 0.35, 0.2298], ["Cs", "2i", 0.2707, 0.2046, 0.5535], ["Li", "2i", 0.2195, 0.0673, 0.9156], ["Li", "2i", 0.4252, 0.6909, 0.9549], ["Si", "2i", 0.3612, 0.8181, 0.2282], ["S", "2i", 0.1347, 0.8481, 0.1139], ["S", "2i", 0.2367, 0.6996, 0.4179], ["S", "2i", 0.3888, 0.3674, 0.8796], ["S", "2i", 0.4932, 0.0935, 0.2352]], "relaxed_in": "r²SCAN+rVV10", "starting_structure": "a guess, made by putting other elements into another crystal's structure, and relaxing or resizing it with learned potentials"}, "values": {"band_gap_eV": 4.3, "gap_type": "indirect", "valence_top_at": "zone-boundary point k = (0, 0.5, 0)", "conduction_bottom_at": "Γ", "least_direct_gap_eV": 4.38, "least_direct_gap_at": "Γ", "band_gap_with_spin_orbit_eV": 4.3}, "ground_state": {"method": "r²SCAN+rVV10", "program": "dft", "energy_above_hull_meV_per_atom": 16, "band_gap_eV": 3.68, "magnetic_order": "none"}, "notes_on_the_results": {"notes": ["Spin–orbit coupling doesn't change the gap in r²SCAN on this structure, and so is taken not to change HSE06's.", "The remaining notes are on the crystal's structure and ground state.", "The crystal lies 16 meV per atom above another structure of this formula, one from our own calculations in space group C2/c."]}, "run_times": {"this_property": ["HSE06 single point with band energies (18 atoms, 12 k-points, bands at 7 k-points): 10 s on 16 vCPUs (AMD EPYC).", "r²SCAN single point (18 atoms, 24 k-points): 8 s on 4 vCPUs (AMD EPYC).", "r²SCAN single point (18 atoms, 90 k-points): 9 s on 16 vCPUs (AMD EPYC).", "r²SCAN single point with band energies, 2 runs (18 atoms, 24 k-points): 4 s (bands at 14 k-points) and 7 s (bands at 107 k-points) on 16 vCPUs (AMD EPYC).", "r²SCAN+SOC single point with band energies (18 atoms, 24 k-points, with a search for the band edges over many further k-points): 26 s on 16 vCPUs (AMD EPYC).", "Together these used 15 vCPU-minutes.", "Of these, the runs added for a study of the band edges with spin–orbit coupling (methods run: r²SCAN, r²SCAN+SOC) used 13 vCPU-minutes.", "A calculation may also rest on runs that weren't added for it."]}}